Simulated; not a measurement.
{"formula": "SrZr6O2F22", "space_group": "P6_3mc", "property": "effective masses", "method": {"name": "r²SCAN without spin–orbit coupling or phonons, as the bare bands' conductivity masses, averaged over each edge's carriers at 300 K", "program": "The DFT code and BoltzTraP2 26.3.1"}, "notes": ["A carrier's mass is the harmonic mean over directions.", "The distance to the next band is the least at one k-point, among the states within 0.1 eV of the edge.", "A density-of-states mass gives the effective density of states at 300 K, and can lie under the conductivity mass where a band isn't parabolic.", "Values are capped at 50 mₑ. A heavier mass is only rough, and the interpolation's noise can make it far too light.", "The remaining notes are on the crystal's structure and ground state.", "The gap of a halide in r²SCAN is typically 25 to 35% too narrow, by our tests."], "caution": "Some of these results are doubtful; see the notes after them.", "values": {"electron_mass_mₑ": 42, "electron_masses_by_direction_mₑ": {"in the ab plane": "over 50", "along c": 22}, "electron_density_of_states_mass_mₑ": 24, "effective_density_of_conduction_states_at_300_K_per_cm3": 2.9e+21, "conduction_bottom_at": "H", "distance_to_the_next_conduction_band_eV": 0.0, "hole_mass_mₑ": "over 50", "hole_masses_by_direction_mₑ": {"in the ab plane": 34, "along c": "over 50"}, "hole_density_of_states_mass_mₑ": 23, "effective_density_of_valence_states_at_300_K_per_cm3": 2.8e+21, "valence_top_at": "K", "distance_to_the_next_valence_band_eV": 0.0}, "structure": {"cell": {"a": 7.51, "c": 15.03}, "sites": [["Sr", "2b", "1/3", "2/3", 0.0069], ["Zr", "6c", 0.1731, 0.8269, 0.3751], ["Zr", "6c", 0.1791, 0.8209, 0.652], ["O", "2b", "1/3", "2/3", 0.3535], ["O", "2b", "1/3", "2/3", 0.6772], ["F", "2a", 0, 0, 0.3074], ["F", "6c", 0.1135, 0.8865, 0.118], ["F", "6c", 0.1244, 0.8756, 0.9275], ["F", "6c", 0.1971, 0.8029, 0.5148], ["F", "6c", 0.4918, 0.5082, 0.1143], ["F", "6c", 0.493, 0.507, 0.9114], ["F", "12d", 0.0019, 0.331, 0.7635]], "relaxed_in": "r²SCAN", "starting_structure": "a guess, made by putting other elements into another crystal's structure, and relaxing or resizing it with learned potentials"}, "ground_state": {"method": "r²SCAN", "program": "dft", "energy_above_hull_meV_per_atom": 0, "magnetic_order": "none"}, "notes_on_the_results": {"notes": ["Electrons, whose edge lies at H: 76 mₑ in the ab plane and 21.8 along c, with a harmonic mean of 41.6. Their density-of-states mass, with all bands and valleys, is 23.5 mₑ. Two bands meet at the edge, to within 5 meV.", "The valence band comes within 0.02 eV of its top at H too.", "Holes, whose edge lies at K: 34.0 mₑ in the ab plane and 2500 along c, with a harmonic mean of 51. Their band comes within 0.02 eV of that edge at H, where the gap counts as direct. Their density-of-states mass, with all bands and valleys, is 23.0 mₑ. Two bands meet at the edge, to within 5 meV."], "on_the_method": {"known_error": "We have no test on bands as narrow as its electrons' and holes', whose masses depend strongly on the functional, and whose real carriers often hop as small polarons."}}, "run_times": {"this_property": ["r²SCAN single point with band energies, 4 runs (62 atoms, 18 k-points): from 24 s (bands at 14 k-points) to 7.4 min (bands at 320 k-points) on 16 vCPUs, summing to 14 min.", "r²SCAN single point with band energies (62 atoms, 18 k-points, bands at 1 k-point): 33 s on 4 vCPUs (AMD EPYC).", "BoltzTraP2, band interpolation and Boltzmann transport (62 atoms, 8 bands, 31 irreducible k-points): 2 s on 4 vCPUs (AMD EPYC).", "Together these used 3.9 vCPU-hours."]}}